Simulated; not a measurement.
{"formula": "Mg6CrN5", "space_group": "P6_3/mcm", "property": "orbital make-up of the electronic states", "method": {"name": "r²SCAN, with Löwdin's projections of the states", "program": "our DFT code", "known_error": "In our tests on 61 crystals, our DFT code and VASP agreed within 0.05 eV on a centre and 1 point on a share nine times in ten, but another choice of orbitals often changes a share by 10 to 60% of itself, and typically moves a centre by 0.1 eV, or by 0.3 for an early metal's d and 0.7 for a metal's p."}, "notes": ["Our DFT code projects the states on free atoms' orbitals, made orthogonal by Löwdin's method, and our own script averages over energy, so counts and shares are approximate.", "A shell's centre is the mean energy of the middle 80% of its filled states, over all its element's atoms, and its marks are the means around their 10% and 90% points. Its count includes its share of the bonds, so a formally empty shell has one too.", "What a shell has below the lowest energy that is counted, as in the 2s bands of N, O and F, is left out, so its count can be short.", "Energies are from the valence-band top, and states are counted down to −12 eV. A shell may have gaps between its marks, so its centre is a mean and needn't be a level. Weight in a distant band can pull a mark far out, and the centre too.", "The shares of the highest filled and the lowest empty state are means over any states that are degenerate with them. Those within 0.3 eV can differ, since a flatter band nearby can outweigh that state.", "The rest of the states lies in shells that aren't named, such as most elements' outer s, or in no orbital, as between the atoms. Most metals' empty p shells aren't projected on, so their neighbours' counts and shares take in part of that weight.", "The remaining notes are on the crystal's structure and ground state.", "r²SCAN can choose the wrong magnetic order, or give one to a crystal that really has none."], "caution": "The crystal's structure or ground state is in some doubt; see the notes after the results.", "structure": {"cell": {"a": 5.609, "c": 10.882}, "sites": [["Mg", "12k", 0.4082, 0, 0.1155], ["Cr", "2a", 0, 0, 0.25], ["N", "4d", "1/3", "2/3", 0], ["N", "6g", 0.6886, 0, 0.25]], "relaxed_in": "r²SCAN", "starting_structure": "a guess, made by putting other elements into a known structure and scaling its cell"}, "values": {"filled_shells": {"Cr 3d": {"electrons_per_atom": 4.7, "centre_eV": -3.18, "lower_mark_eV": -5.8, "upper_mark_eV": -0.4}, "N 2p": {"electrons_per_atom": 4.8, "centre_eV": -3.54, "lower_mark_eV": -5.5, "upper_mark_eV": -1.9}}, "shares_within_0.3_eV_of_the_valence_band_top_percent": {"Cr 3d": 56, "N 2p": 38, "the rest": 6}, "shares_within_0.3_eV_of_the_conduction_band_bottom_percent": {"Cr 3d": 62, "N 2p": 29, "the rest": 9}, "shares_of_the_highest_filled_state_percent": {"Cr 3d": 56, "N 2p": 38, "the rest": 6}, "shares_of_the_lowest_empty_state_percent": {"Cr 3d": 63, "N 2p": 30, "the rest": 8}}, "ground_state": {"method": "r²SCAN", "program": "our DFT code", "energy_above_hull_meV_per_atom": 127, "magnetic_order": "antiferromagnetic"}, "notes_on_the_results": {"notes": ["The remaining notes are on the crystal's structure and ground state.", "A distortion to a lower symmetry shifts atoms by up to 0.07 Å, which is averaged out in the structure that is given.", "Without a U, the gap in r²SCAN of a compound with moments on an open d shell can be several times too narrow."]}, "run_times": {"this_property": ["Our DFT code, r²SCAN single point with density of states (24 atoms, 75 k-points, 720-point k-mesh for the density of states, spin-polarised): 1.7 min on 16 vCPUs (AMD EPYC)."]}}